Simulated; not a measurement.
{"series": "added HCl, on a rearranged form of amorphous SiO₂ with OH", "what_changes": "the coverage", "about": "These values are gathered from the members' own records, and the series may have further members that aren't given here. A pair of members is compared in the methods that have both. The methods disagree on it if two put it in opposite orders, each by more than any stated margin, and it's otherwise too close to tell if one is within that margin. Signs are counted likewise. A percentage is null where the mean size is within the margin. Agreement between methods doesn't show that they're right.", "quantities": [{"quantity": "the mean energy of HCl(g) → HCl(surface, split or whole), in eV", "methods_and_checks": ["r²SCAN+rVV10, on the lowest structures that a search on learned potentials and DFT's relaxations found. A mean or a change counts from the starting surface. RPBE, rev-vdW-DF2 and HSE06 are single points on the r²SCAN+rVV10 structures and lattice, and of those only rev-vdW-DF2 has dispersion. The cell keeps the untreated lattice, so a modified layer can be strained. Energies have no zero-point, thermal or spin–orbit terms, and none is a barrier. These values haven't been checked against measurements. The starting surface is a rearranged form, which a search with nothing added found below the surface as it was first made."], "members": [{"member": "0.7 per nm²", "note": "Back bonds broken in the cell: 2. Added atoms that lie beneath a neighbour, other than H on N, O or a halogen: 0. Atoms other than H, N, O, S and halogens that lie over 1.2 Å from the starting places that they best match: 1 Si (up to 2.2 Å). Still whole: 0 of the 1 HCl. New bonds to the starting surface's terminal groups aren't counted, though those can take part.", "r²SCAN+rVV10": -0.67, "RPBE": -0.39, "rev-vdW-DF2": -0.62, "HSE06": -0.53}, {"member": "1.4 per nm²", "note": "Back bonds broken in the cell: 2. Added atoms that lie beneath a neighbour, other than H on N, O or a halogen: 0. Atoms other than H, N, O, S and halogens that lie over 1.2 Å from the starting places that they best match: 1 Si (up to 2.2 Å). Still whole: 0 of the 2 HCl. New bonds to the starting surface's terminal groups aren't counted, though those can take part. Formed, and still on the surface: 1 H₂O.", "r²SCAN+rVV10": -0.69, "RPBE": -0.29, "rev-vdW-DF2": -0.65, "HSE06": -0.49}, {"member": "2.8 per nm²", "note": "Back bonds broken in the cell: 1. Added atoms that lie beneath a neighbour, other than H on N, O or a halogen: 0. Still whole: 1 of the 4 HCl. Formed, and still on the surface: 1 H₃O⁺.", "r²SCAN+rVV10": -0.56, "RPBE": -0.18, "rev-vdW-DF2": -0.51, "HSE06": -0.38}, {"member": "4.1 per nm²", "note": "Back bonds broken in the cell: 3. Added atoms that lie beneath a neighbour, other than H on N, O or a halogen: 0. Atoms other than H, N, O, S and halogens that lie over 1.2 Å from the starting places that they best match: 2 Si (up to 2.3 Å). Still whole: 2 of the 6 HCl. New bonds to the starting surface's terminal groups aren't counted, though those can take part. Formed, and still on the surface: 1 H₃O⁺.", "r²SCAN+rVV10": -0.51, "RPBE": -0.17, "rev-vdW-DF2": -0.47, "HSE06": -0.35}, {"member": "5.5 per nm²", "note": "Back bonds broken in the cell: 3. Added atoms that lie beneath a neighbour, other than H on N, O or a halogen: 0. Atoms other than H, N, O, S and halogens that lie over 1.2 Å from the starting places that they best match: 1 Si (up to 1.9 Å). Still whole: 3 of the 8 HCl. New bonds to the starting surface's terminal groups aren't counted, though those can take part. Formed, and still on the surface: 1 H₂O and 1 H₃O⁺.", "r²SCAN+rVV10": -0.46, "RPBE": -0.05, "rev-vdW-DF2": -0.41, "HSE06": -0.24}], "agreement": {"margin": 0.03, "all methods": {"on_each_member's_sign": {"agree": 5, "disagree": 0}, "on_each_pair's_order": {"agree": 8, "disagree": 0, "too_close_to_tell": 2}}, "RPBE against r²SCAN+rVV10": {"on_each_member's_sign": {"agree": 5, "disagree": 0}, "on_each_pair's_order": {"agree": 8, "disagree": 0, "too_close_to_tell": 2}, "mean_difference": 0.362, "mean_absolute_difference_as_percent_of_the_mean_size": 62.6, "mean_absolute_difference_in_changes_between_members_as_percent_of_their_mean_size": 51.6}, "rev-vdW-DF2 against r²SCAN+rVV10": {"on_each_member's_sign": {"agree": 5, "disagree": 0}, "on_each_pair's_order": {"agree": 9, "disagree": 0, "too_close_to_tell": 1}, "mean_difference": 0.046, "mean_absolute_difference_as_percent_of_the_mean_size": 8.0, "mean_absolute_difference_in_changes_between_members_as_percent_of_their_mean_size": 4.8}, "HSE06 against r²SCAN+rVV10": {"on_each_member's_sign": {"agree": 5, "disagree": 0}, "on_each_pair's_order": {"agree": 8, "disagree": 0, "too_close_to_tell": 2}, "mean_difference": 0.18, "mean_absolute_difference_as_percent_of_the_mean_size": 31.1, "mean_absolute_difference_in_changes_between_members_as_percent_of_their_mean_size": 32.3}}}, {"quantity": "the rise of the vacuum level over the slab's inside, in eV", "methods_and_checks": ["r²SCAN+rVV10, on the lowest structures that a search on learned potentials and DFT's relaxations found. A mean or a change counts from the starting surface. RPBE, rev-vdW-DF2 and HSE06 are single points on the r²SCAN+rVV10 structures and lattice, and of those only rev-vdW-DF2 has dispersion. The cell keeps the untreated lattice, so a modified layer can be strained. Energies have no zero-point, thermal or spin–orbit terms, and none is a barrier. These values haven't been checked against measurements. The starting surface is a rearranged form, which a search with nothing added found below the surface as it was first made. A rebuilt layer's shift of levels depends on the structure that its search ended in, which all the methods share. In 76 such layers a second search moved it by a mean 22% (0.24 eV) in r²SCAN+rVV10, and by up to 2 eV, with a change of sign. It moved 78 plain overlayers' shifts by a mean 4%, and seven of those by 0.05 to 0.5 eV."], "members": [{"member": "0.7 per nm²", "r²SCAN+rVV10": 0.35, "RPBE": 0.34, "rev-vdW-DF2": 0.34, "HSE06": 0.35}, {"member": "1.4 per nm²", "r²SCAN+rVV10": 0.67, "RPBE": 0.66, "rev-vdW-DF2": 0.65, "HSE06": 0.67}, {"member": "2.8 per nm²", "r²SCAN+rVV10": 0.72, "RPBE": 0.71, "rev-vdW-DF2": 0.7, "HSE06": 0.73}, {"member": "4.1 per nm²", "r²SCAN+rVV10": 0.54, "RPBE": 0.56, "rev-vdW-DF2": 0.51, "HSE06": 0.54}, {"member": "5.5 per nm²", "r²SCAN+rVV10": 1.06, "RPBE": 1.07, "rev-vdW-DF2": 1.01, "HSE06": 1.06}], "agreement": {"margin": 0.03, "all methods": {"on_each_member's_sign": {"agree": 5, "disagree": 0}, "on_each_pair's_order": {"agree": 10, "disagree": 0}}, "RPBE against r²SCAN+rVV10": {"on_each_member's_sign": {"agree": 5, "disagree": 0}, "on_each_pair's_order": {"agree": 10, "disagree": 0}, "mean_difference": 0.0, "mean_absolute_difference_as_percent_of_the_mean_size": 1.8, "mean_absolute_difference_in_changes_between_members_as_percent_of_their_mean_size": 5.0}, "rev-vdW-DF2 against r²SCAN+rVV10": {"on_each_member's_sign": {"agree": 5, "disagree": 0}, "on_each_pair's_order": {"agree": 10, "disagree": 0}, "mean_difference": -0.026, "mean_absolute_difference_as_percent_of_the_mean_size": 3.9, "mean_absolute_difference_in_changes_between_members_as_percent_of_their_mean_size": 5.6}, "HSE06 against r²SCAN+rVV10": {"on_each_member's_sign": {"agree": 5, "disagree": 0}, "on_each_pair's_order": {"agree": 10, "disagree": 0}, "mean_difference": 0.002, "mean_absolute_difference_as_percent_of_the_mean_size": 0.3, "mean_absolute_difference_in_changes_between_members_as_percent_of_their_mean_size": 1.3}}}, {"quantity": "the energy to take off H₂O(g), in eV", "methods_and_checks": ["r²SCAN+rVV10. Each value is one local removal from the lowest structure that a search found, with ligands from within 5 Å. What stays behind was only relaxed, so a value is an upper bound, and can jump by several eV between members with the atom that was within reach and how well its hole heals. All the methods share those structures, so their agreement doesn't make such a jump a trend in etching. None has been checked against a measurement. RPBE, rev-vdW-DF2 and HSE06 are single points on the r²SCAN+rVV10 structures and lattice, and of those only rev-vdW-DF2 has dispersion. The cell keeps the untreated lattice, so a modified layer can be strained. Energies have no zero-point, thermal or spin–orbit terms, and none is a barrier."], "members": [{"member": "0.7 per nm²", "note": "Bonds cut: 1 Si–O and 1 O–H. It had 1 of its 2 ligands, and took 1 from other atoms. With the rest in its lowest known form it would be 0.87 eV in r²SCAN+rVV10.", "r²SCAN+rVV10": 1.02, "RPBE": 0.79, "rev-vdW-DF2": 0.99, "HSE06": 0.89}, {"member": "1.4 per nm²", "note": "Bonds cut: none. It had 2 of its 2 ligands already.", "r²SCAN+rVV10": 0.9, "RPBE": 0.33, "rev-vdW-DF2": 0.86, "HSE06": 0.61}, {"member": "2.8 per nm²", "note": "Bonds cut: 1 Si–O and 1 O–H. It had 1 of its 2 ligands, and took 1 from other atoms.", "r²SCAN+rVV10": 1.15, "RPBE": 0.49, "rev-vdW-DF2": 1.05, "HSE06": 0.84}, {"member": "4.1 per nm²", "note": "Bonds cut: 1 Si–O and 1 Cl–H. It had 1 of its 2 ligands, and took 1 from other atoms.", "r²SCAN+rVV10": 0.9, "RPBE": 0.52, "rev-vdW-DF2": 0.83, "HSE06": 0.77}, {"member": "5.5 per nm²", "note": "Bonds cut: 1 Si–O and 1 Cl–H. It had 1 of its 2 ligands, and took 1 from other atoms.", "r²SCAN+rVV10": 0.89, "RPBE": 0.43, "rev-vdW-DF2": 0.81, "HSE06": 0.67}], "agreement": {"margin": 0.03, "all methods": {"on_each_member's_sign": {"agree": 5, "disagree": 0}, "on_each_pair's_order": {"agree": 5, "disagree": 2, "too_close_to_tell": 3}}, "RPBE against r²SCAN+rVV10": {"on_each_member's_sign": {"agree": 5, "disagree": 0}, "on_each_pair's_order": {"agree": 5, "disagree": 1, "too_close_to_tell": 4}, "mean_difference": -0.46, "mean_absolute_difference_as_percent_of_the_mean_size": 47.3, "mean_absolute_difference_in_changes_between_members_as_percent_of_their_mean_size": 164.1}, "rev-vdW-DF2 against r²SCAN+rVV10": {"on_each_member's_sign": {"agree": 5, "disagree": 0}, "on_each_pair's_order": {"agree": 7, "disagree": 0, "too_close_to_tell": 3}, "mean_difference": -0.064, "mean_absolute_difference_as_percent_of_the_mean_size": 6.6, "mean_absolute_difference_in_changes_between_members_as_percent_of_their_mean_size": 28.1}, "HSE06 against r²SCAN+rVV10": {"on_each_member's_sign": {"agree": 5, "disagree": 0}, "on_each_pair's_order": {"agree": 6, "disagree": 1, "too_close_to_tell": 3}, "mean_difference": -0.216, "mean_absolute_difference_as_percent_of_the_mean_size": 22.2, "mean_absolute_difference_in_changes_between_members_as_percent_of_their_mean_size": 81.3}}}, {"quantity": "the mean energy of HCl(g) → HCl(surface, split or whole), with the RPA, in eV", "methods_and_checks": ["r²SCAN+rVV10, as for the other mean energy. The RPA is exact exchange and the random-phase approximation's correlation on PBEsol's orbitals, in the DFT code, as single points without spin on the r²SCAN+rVV10 structures, and rSE adds renormalised single excitations. The slabs have one shifted k-point, or 2×2 where that needed a large correction, and 10 Å or more of vacuum, and the response a cutoff of 200 eV, with the DFT code's own corrections for the mesh and that cutoff. A 2×2 mesh moved three such energies by at most 2%, and six with large corrections by 1 to 22% (about 0.02 eV at most). 400 eV moved three on Si(100) by about 1%. These values haven't been checked against measurements."], "members": [{"member": "0.7 per nm²", "r²SCAN+rVV10": -0.67, "RPA": -0.53, "RPA+rSE": -0.56}, {"member": "1.4 per nm²", "r²SCAN+rVV10": -0.69, "RPA": -0.49, "RPA+rSE": -0.58}, {"member": "2.8 per nm²", "r²SCAN+rVV10": -0.56, "RPA": -0.36, "RPA+rSE": -0.45}, {"member": "4.1 per nm²", "r²SCAN+rVV10": -0.51, "RPA": -0.32, "RPA+rSE": -0.39}, {"member": "5.5 per nm²", "r²SCAN+rVV10": -0.46, "RPA": -0.26, "RPA+rSE": -0.35}], "agreement": {"margin": 0.03, "all methods": {"on_each_member's_sign": {"agree": 5, "disagree": 0}, "on_each_pair's_order": {"agree": 9, "disagree": 0, "too_close_to_tell": 1}}, "RPA against r²SCAN+rVV10": {"on_each_member's_sign": {"agree": 5, "disagree": 0}, "on_each_pair's_order": {"agree": 9, "disagree": 0, "too_close_to_tell": 1}, "mean_difference": 0.186, "mean_absolute_difference_as_percent_of_the_mean_size": 32.2, "mean_absolute_difference_in_changes_between_members_as_percent_of_their_mean_size": 21.0}, "RPA+rSE against r²SCAN+rVV10": {"on_each_member's_sign": {"agree": 5, "disagree": 0}, "on_each_pair's_order": {"agree": 9, "disagree": 0, "too_close_to_tell": 1}, "mean_difference": 0.112, "mean_absolute_difference_as_percent_of_the_mean_size": 19.4, "mean_absolute_difference_in_changes_between_members_as_percent_of_their_mean_size": 3.2}}}]}